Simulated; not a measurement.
{"series": "Competing phases: perovskite ATiO₃ with 1 Ca for A in 8 formula units, stress-free", "what_changes": "A", "about": "These values are gathered from the members' own records, and the series may have further members that aren't given here. A pair of members is compared in the methods that have both. The methods disagree on it if two put it in opposite orders, each by more than any stated margin, and it's otherwise too close to tell if one is within that margin. Signs are counted likewise. A percentage is null where the mean size is within the margin. Agreement between methods doesn't show that they're right.", "quantities": [{"quantity": "its energy over the compounds into which it could split, in meV per formula unit", "methods_and_checks": ["DFT in VASP at 0 K, in small ordered cells, from structures that the learned potential PET-MAD proposed. Each functional has its own relaxations, but for HSE06, which is on the r²SCAN+rVV10 structures. For such cells it has no check against measurements. A doped cell is one arrangement in one shape of cell, either of which can decide the sign of a change."], "members": [{"member": "Ba", "r²SCAN+rVV10": 65.0, "PBEsol": 57.4, "LDA": 66.5, "HSE06": 58.0}, {"member": "Sr", "r²SCAN+rVV10": 33.5, "PBEsol": 28.8, "LDA": 32.2, "HSE06": 32.3}], "agreement": {"margin": 1.5, "all methods": {"on_each_member's_sign": {"agree": 2, "disagree": 0}, "on_each_pair's_order": {"agree": 1, "disagree": 0}}, "PBEsol against r²SCAN+rVV10": {"on_each_member's_sign": {"agree": 2, "disagree": 0}, "on_each_pair's_order": {"agree": 1, "disagree": 0}, "mean_difference": -6.15, "mean_absolute_difference_as_percent_of_the_mean_size": 12.5, "mean_absolute_difference_in_changes_between_members_as_percent_of_their_mean_size": 9.2}, "LDA against r²SCAN+rVV10": {"on_each_member's_sign": {"agree": 2, "disagree": 0}, "on_each_pair's_order": {"agree": 1, "disagree": 0}, "mean_difference": 0.1, "mean_absolute_difference_as_percent_of_the_mean_size": 2.8, "mean_absolute_difference_in_changes_between_members_as_percent_of_their_mean_size": 8.9}, "HSE06 against r²SCAN+rVV10": {"on_each_member's_sign": {"agree": 2, "disagree": 0}, "on_each_pair's_order": {"agree": 1, "disagree": 0}, "mean_difference": -4.1, "mean_absolute_difference_as_percent_of_the_mean_size": 8.3, "mean_absolute_difference_in_changes_between_members_as_percent_of_their_mean_size": 18.4}}}]}